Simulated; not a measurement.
{"property": "energy of slip along a plane", "host": "ZnTe", "host_structure": "zinc-blende", "slip": "slip by 1/2[1 -1 0] on (1 1 1), in the shuffle set", "series": ["The slip by 1/2[1 -1 0] on (1 1 1), in the shuffle set in zinc-blende crystals", "Slip in zinc-blende ZnTe"], "definition": "It's the generalised stacking-fault energy: the excess over the perfect crystal, for each unit of area, as the crystal above a plane slips on that below. Its highest value is the unstable fault energy, and isn't a dislocation's Peierls barrier. On the straight path the atoms and the cell relax only along the normal. Its second half mirrors its first. On the free path they also relax sideways, at right angles to the vector. No atom relaxes along the vector, and the plane keeps its smallest cell, so a lower route may exist.", "method": "r²SCAN, with plane waves and PAW, in a leaning periodic cell of 12 atoms with no vacuum, and one slip plane in its 21 Å. The learned potential PET-MAD mapped 165 shifts, up to 1.5 Å to either side of the straight path. Its lowest route gave the free path's starts. The plane waves faded out smoothly about a cutoff of 360 eV, with Gaussian smearing of 0.05 eV, and energies are taken to zero width. It was relaxed on 6×6×1 (generalised) k-points, and its energy is on 11×11×1 (generalised). The DFT code's search for lower electronic states ran on each final structure, and included magnetic ones. HSE06, PBEsol and LDA repeated the highest points as single points on r²SCAN's structures, at 300, 300 and 300 eV. The structures were scaled by 0.992 for PBEsol and 0.981 for LDA, which brings the pure host to that functional's own volume. HSE06 took the coarser mesh, and its energies add r²SCAN's change from that to the finer one. There is no spin–orbit coupling, and no vibration or temperature. Neighbours are listed out to 3.23 Å, or to 1.22 times the nearest one's distance if that is more.", "known_errors": "The energy of slip hasn't been checked against measurements. Cells half as long again moved six curves' tops by 0.3% on average. A search on a wider grid, with about four times the points, found no lower unbroken path for any of 20 curves drawn at random.", "geometry_r2SCAN": {"vector_in_the_printed_cells_ang": [2.162, -3.744, 0.0], "its_length_ang": 4.324, "gap_between_the_atomic_planes_ang": 2.648}, "straight_path": {"highest_energy_mJ_per_m2": {"r2SCAN": 772, "HSE06": 746, "PBEsol": 718, "LDA": 767}, "agreement": "The methods agree on the sign. They span 54, or 7% of their mean size.", "its_share_of_the_vector": 0.5, "steepest_slope_r2SCAN_GPa": 6.04, "curve_r2SCAN": {"share_of_the_vector": [0.062, 0.125, 0.188, 0.25, 0.312, 0.375, 0.438, 0.5], "energy_mJ_per_m2": [17.9, 71.8, 163, 289, 443, 603, 726, 772], "restoring_stress_GPa": [1.32, 2.67, 4.03, 5.27, 6.01, 5.53, 3.32, 0.0], "expansion_along_the_normal_ang": [0.0, -0.01, -0.01, -0.01, 0.0, 0.02, 0.07, 0.09], "gap_on_the_mesh_eV": [2.31, 2.27, 2.2, 2.09, 1.83, 1.55, 1.32, 1.23], "shortest_distance_across_the_plane_ang": ["Zn–Te 2.65", "Zn–Te 2.67", "Zn–Te 2.71", "Zn–Te 2.77", "Zn–Te 2.86", "Zn–Te 3.01", "Zn–Te 3.20", "Zn–Te 3.39"]}, "at_the_highest_point_r2SCAN": {"on_the_coarser_mesh_mJ_per_m2": 773, "nearest_inequivalent_atoms": [{"element": "Zn", "height_ang": -4.89, "neighbours_ang": "3 Te at 2.644, 1 Te at 2.669", "bader_charge_e": 0.59}, {"element": "Te", "height_ang": -2.22, "neighbours_ang": "3 Zn at 2.657, 1 Zn at 2.669", "bader_charge_e": -0.56}, {"element": "Zn", "height_ang": -1.31, "neighbours_ang": "3 Te at 2.657", "bader_charge_e": 0.66}, {"element": "Te", "height_ang": 1.31, "neighbours_ang": "3 Zn at 2.671", "bader_charge_e": -0.7}, {"element": "Zn", "height_ang": 2.26, "neighbours_ang": "1 Te at 2.656, 3 Te at 2.671", "bader_charge_e": 0.6}, {"element": "Te", "height_ang": 4.92, "neighbours_ang": "3 Zn at 2.642, 1 Zn at 2.656", "bader_charge_e": -0.6}], "cell_ang": [[4.323, 0.0, 0.0], [2.162, 3.744, 0.0], [-1.081, 1.872, 21.275]], "atoms_ang": ["Te 2.162 3.744 1.285", "Zn 2.162 1.248 2.154", "Te 2.162 1.248 4.819", "Zn 4.323 2.496 5.691", "Te 4.323 2.496 8.360", "Zn 2.162 3.744 9.272", "Te 3.243 1.872 11.887", "Zn 1.081 3.120 12.839", "Te 1.081 3.120 15.495", "Zn 3.243 4.368 16.360", "Te 3.243 4.368 19.026", "Zn 3.243 1.872 19.895"]}}, "free_path": {"highest_energy_mJ_per_m2": {"r2SCAN": 688, "HSE06": 671, "PBEsol": 632, "LDA": 673}, "agreement": "The methods agree on the sign. They span 56, or 8% of their mean size.", "its_share_of_the_vector": 0.5, "curve_r2SCAN": {"share_of_the_vector": [0.062, 0.125, 0.188, 0.25, 0.312, 0.375, 0.438, 0.5, 0.562, 0.625, 0.688, 0.75, 0.812, 0.875, 0.938], "energy_mJ_per_m2": [17.8, 71.1, 159, 277, 416, 552, 652, 688, 652, 552, 416, 277, 159, 71.1, 17.8], "restoring_stress_GPa": [1.32, 2.62, 3.84, 4.85, 5.29, 4.6, 2.63, 0.0, -2.63, -4.6, -5.29, -4.85, -3.84, -2.62, -1.32], "expansion_along_the_normal_ang": [0.0, -0.01, -0.02, -0.03, -0.04, -0.05, -0.06, -0.06, -0.06, -0.05, -0.04, -0.03, -0.02, -0.01, 0.0], "move_to_the_side_ang": [0.0, -0.06, -0.13, -0.21, -0.31, -0.49, -0.64, -0.7, -0.64, -0.49, -0.31, -0.21, -0.13, -0.06, 0.0], "gap_on_the_mesh_eV": [2.31, 2.27, 2.2, 2.02, 1.73, 1.45, 1.26, 1.21, 1.26, 1.45, 1.73, 2.02, 2.2, 2.27, 2.31], "shortest_distance_across_the_plane_ang": ["Zn–Te 2.65", "Zn–Te 2.67", "Zn–Te 2.71", "Zn–Te 2.76", "Zn–Te 2.85", "Zn–Te 2.98", "Zn–Te 3.15", "Zn–Te 3.34", "Zn–Te 3.15", "Zn–Te 2.98", "Zn–Te 2.85", "Zn–Te 2.76", "Zn–Te 2.71", "Zn–Te 2.67", "Zn–Te 2.65"]}, "at_the_highest_point_r2SCAN": {"on_the_coarser_mesh_mJ_per_m2": 689, "nearest_inequivalent_atoms": [{"element": "Zn", "height_ang": -4.8, "neighbours_ang": "2 Te at 2.642, 1 Te at 2.650, 1 Te at 2.664", "bader_charge_e": 0.6}, {"element": "Te", "height_ang": -2.14, "neighbours_ang": "1 Zn at 2.614, 1 Zn at 2.664, 2 Zn at 2.673", "bader_charge_e": -0.56}, {"element": "Zn", "height_ang": -1.24, "neighbours_ang": "1 Te at 2.614, 2 Te at 2.673", "bader_charge_e": 0.66}, {"element": "Te", "height_ang": 1.24, "neighbours_ang": "1 Zn at 2.644, 2 Zn at 2.697", "bader_charge_e": -0.71}, {"element": "Zn", "height_ang": 2.21, "neighbours_ang": "1 Te at 2.644, 1 Te at 2.651, 2 Te at 2.697", "bader_charge_e": 0.61}, {"element": "Te", "height_ang": 4.86, "neighbours_ang": "3 Zn at 2.642, 1 Zn at 2.651", "bader_charge_e": -0.6}], "cell_ang": [[4.323, 0.0, 0.0], [2.162, 3.744, 0.0], [-1.683, 1.524, 21.125]], "atoms_ang": ["Te 2.219 3.777 1.358", "Zn 2.219 1.281 2.228", "Te 2.228 1.286 4.890", "Zn 4.395 2.537 5.765", "Te 4.292 2.478 8.426", "Zn 2.094 3.705 9.324", "Te 2.675 1.544 11.799", "Zn 0.481 2.774 12.772", "Te 0.543 2.810 15.421", "Zn 2.706 4.058 16.288", "Te 2.702 4.056 18.951", "Zn 2.702 1.560 19.822"]}}, "perfect_crystal_r2SCAN": {"space_group": "F-43m (216)", "unstrained_cell_to_which_the_indices_refer": {"a_ang": 6.114, "b_ang": 6.114, "c_ang": 6.114, "alpha": 90.0, "beta": 90.0, "gamma": 90.0}, "bulk_modulus_at_fixed_shape_and_sites_GPa": 50, "unstrained_gap_eV": 1.8, "atoms": [{"element": "Te", "neighbours_ang": "4 Zn at 2.648", "bader_charge_e": -0.61}, {"element": "Zn", "neighbours_ang": "4 Te at 2.648", "bader_charge_e": 0.61}]}, "run_times": ["r²SCAN relaxation of the perfect crystal, in the DFT code (2 atoms): 9 s on 8 vCPUs (AMD EPYC).", "a search of paths of slip on the learned potential PET-MAD (8 atoms): 22 s on 16 vCPUs (AMD EPYC).", "r²SCAN single points of the perfect crystal, in the DFT code (12 atoms): 69 s on 8 vCPUs (Intel Xeon).", "r²SCAN relaxations and single points along a slip, in the DFT code, 3 runs (12 atoms): 55 to 1,389 s each on 16 vCPUs (Intel Xeon, Intel Xeon 6975P-C).", "HSE06 single points on r²SCAN's structures, in the DFT code (12 atoms): 213 s on 16 vCPUs (Intel Xeon).", "PBEsol search for the perfect crystal's volume, in the DFT code (2 atoms): 5 s on 8 vCPUs (AMD EPYC).", "PBEsol single points on r²SCAN's structures, in the DFT code (12 atoms): 63 s on 16 vCPUs (Intel Xeon 6975P-C).", "LDA search for the perfect crystal's volume, in the DFT code (2 atoms): 3 s on 8 vCPUs (AMD EPYC).", "LDA single points on r²SCAN's structures, in the DFT code (12 atoms): 65 s on 16 vCPUs (AMD EPYC)."]}